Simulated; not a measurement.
{"series": "Wet etching by H₃O⁺ (hydrolysis), with 3 further water molecules: [M(OH)₃–OSi(OH)₃]⁻", "what_changes": "the element M", "about": "These values are gathered from the members' own records, and the series may have further members that aren't given here. A pair of members is compared in the methods that have both. The methods disagree on it if two put it in opposite orders, each by more than any stated margin, and it's otherwise too close to tell if one is within that margin. Signs are counted likewise. A percentage is null where the mean size is within the margin. Agreement between methods doesn't show that they're right.", "quantities": [{"quantity": "the free-energy barrier at 25 °C, in kJ/mol, as the largest rise from the separate reactants, their complex or an intermediate", "methods_and_checks": ["Each cluster is a free molecule, whose name gives the bond that breaks after a dash, or as atoms 1 and 2 of its SMILES, and one step's rate isn't a film's etch rate. The functionals' values are def2-TZVPD single points by PySCF 2.15.1, in SMD water unless another continuum is named, on B3LYP-D4's structures, which a learned potential proposed, and with B3LYP-D4's vibrations. Any CCSD(T) is Psi4 1.11's DLPNO, with MP2's correction to the basis limit and ωB97M-V's solvation. The separate reactants are the cluster alone, and the etchant with its waters, each at 1 mol/L but for water, which is pure. Every method's barrier is along the path whose top is the lowest found by ωB97M-V, though it may start from a minimum beside that path, and every method's highest free energy is on that same path, which needn't be the lowest by the other methods. These calculations missed their check against measurements. ωB97M-V's barriers are 13 kJ/mol (17%) off on average for molecules in water, and order 49 of 53 clearly different pairs rightly, but its differences are about as far off as the measured ones are large. Against films' etch rates it's 27 kJ/mol (30%) off for Si, Ge and their compounds, and 44 (54%) too low for metals' oxides. It orders only 24 of 35 clear pairs of films rightly, and wrongly makes nitride faster than silica in dilute HF, and Ge slower than Si in H₂O₂.", "A metal starts with at most four neighbours here, fewer than it has in many solids, and so may react far more easily than its film. Its levels include its uptake of water, which is taken to be fast, so they aren't like for like with a nonmetal's. It can take up only the case's own few waters, which it shares with any second metal, so it may still have too few.", "Water's own path also runs in such a bath, so a barrier above water's doesn't mean that this etchant slows the step."], "members": [{"member": "[Al(OH)₃–OSi(OH)₃]⁻", "note": "Hydrolysis.", "ωB97M-V": 43.1, "PBE0-D3(BJ)": 47.0, "r²SCAN-D4": 43.9, "LC-ωPBE-D3(BJ)": 45.2, "ωB97M-V in C-PCM": 44.0}, {"member": "[Ga(OH)₃–OSi(OH)₃]⁻", "note": "Hydrolysis.", "ωB97M-V": 32.6, "PBE0-D3(BJ)": 36.3, "r²SCAN-D4": 33.2, "LC-ωPBE-D3(BJ)": 35.7, "ωB97M-V in C-PCM": 30.4}], "agreement": {"margin": 4.0, "all methods": {"on_each_member's_sign": {"agree": 2, "disagree": 0}, "on_each_pair's_order": {"agree": 1, "disagree": 0}}, "PBE0-D3(BJ) against ωB97M-V": {"on_each_member's_sign": {"agree": 2, "disagree": 0}, "on_each_pair's_order": {"agree": 1, "disagree": 0}, "mean_difference": 3.8, "mean_absolute_difference_as_percent_of_the_mean_size": 10.0, "mean_absolute_difference_in_changes_between_members_as_percent_of_their_mean_size": 1.9}, "r²SCAN-D4 against ωB97M-V": {"on_each_member's_sign": {"agree": 2, "disagree": 0}, "on_each_pair's_order": {"agree": 1, "disagree": 0}, "mean_difference": 0.7, "mean_absolute_difference_as_percent_of_the_mean_size": 1.8, "mean_absolute_difference_in_changes_between_members_as_percent_of_their_mean_size": 1.9}, "LC-ωPBE-D3(BJ) against ωB97M-V": {"on_each_member's_sign": {"agree": 2, "disagree": 0}, "on_each_pair's_order": {"agree": 1, "disagree": 0}, "mean_difference": 2.6, "mean_absolute_difference_as_percent_of_the_mean_size": 6.9, "mean_absolute_difference_in_changes_between_members_as_percent_of_their_mean_size": 9.5}, "ωB97M-V in C-PCM against ωB97M-V": {"on_each_member's_sign": {"agree": 2, "disagree": 0}, "on_each_pair's_order": {"agree": 1, "disagree": 0}, "mean_difference": -0.65, "mean_absolute_difference_as_percent_of_the_mean_size": 4.1, "mean_absolute_difference_in_changes_between_members_as_percent_of_their_mean_size": 29.5}}}, {"quantity": "the path's highest free energy above the separate reactants at 25 °C, in kJ/mol", "methods_and_checks": ["Each cluster is a free molecule, whose name gives the bond that breaks after a dash, or as atoms 1 and 2 of its SMILES, and one step's rate isn't a film's etch rate. The functionals' values are def2-TZVPD single points by PySCF 2.15.1, in SMD water unless another continuum is named, on B3LYP-D4's structures, which a learned potential proposed, and with B3LYP-D4's vibrations. Any CCSD(T) is Psi4 1.11's DLPNO, with MP2's correction to the basis limit and ωB97M-V's solvation. The separate reactants are the cluster alone, and the etchant with its waters, each at 1 mol/L but for water, which is pure. Every method's barrier is along the path whose top is the lowest found by ωB97M-V, though it may start from a minimum beside that path, and every method's highest free energy is on that same path, which needn't be the lowest by the other methods. These calculations missed their check against measurements. ωB97M-V's barriers are 13 kJ/mol (17%) off on average for molecules in water, and order 49 of 53 clearly different pairs rightly, but its differences are about as far off as the measured ones are large. Against films' etch rates it's 27 kJ/mol (30%) off for Si, Ge and their compounds, and 44 (54%) too low for metals' oxides. It orders only 24 of 35 clear pairs of films rightly, and wrongly makes nitride faster than silica in dilute HF, and Ge slower than Si in H₂O₂.", "A metal starts with at most four neighbours here, fewer than it has in many solids, and so may react far more easily than its film. Its levels include its uptake of water, which is taken to be fast, so they aren't like for like with a nonmetal's. It can take up only the case's own few waters, which it shares with any second metal, so it may still have too few.", "Water's own path also runs in such a bath, so a barrier above water's doesn't mean that this etchant slows the step."], "members": [{"member": "[Al(OH)₃–OSi(OH)₃]⁻", "ωB97M-V": 22.1, "PBE0-D3(BJ)": 18.3, "r²SCAN-D4": 15.1, "LC-ωPBE-D3(BJ)": 26.4, "ωB97M-V in C-PCM": 7.3}, {"member": "[Ga(OH)₃–OSi(OH)₃]⁻", "ωB97M-V": 7.8, "PBE0-D3(BJ)": 4.7, "r²SCAN-D4": 2.1, "LC-ωPBE-D3(BJ)": 13.3, "ωB97M-V in C-PCM": -8.2}], "agreement": {"margin": 4.0, "all methods": {"on_each_member's_sign": {"agree": 1, "disagree": 1}, "on_each_pair's_order": {"agree": 1, "disagree": 0}}, "PBE0-D3(BJ) against ωB97M-V": {"on_each_member's_sign": {"agree": 2, "disagree": 0}, "on_each_pair's_order": {"agree": 1, "disagree": 0}, "mean_difference": -3.45, "mean_absolute_difference_as_percent_of_the_mean_size": 23.1, "mean_absolute_difference_in_changes_between_members_as_percent_of_their_mean_size": 4.9}, "r²SCAN-D4 against ωB97M-V": {"on_each_member's_sign": {"agree": 1, "disagree": 0, "too_close_to_tell": 1}, "on_each_pair's_order": {"agree": 1, "disagree": 0}, "mean_difference": -6.35, "mean_absolute_difference_as_percent_of_the_mean_size": 42.5, "mean_absolute_difference_in_changes_between_members_as_percent_of_their_mean_size": 9.1}, "LC-ωPBE-D3(BJ) against ωB97M-V": {"on_each_member's_sign": {"agree": 2, "disagree": 0}, "on_each_pair's_order": {"agree": 1, "disagree": 0}, "mean_difference": 4.9, "mean_absolute_difference_as_percent_of_the_mean_size": 32.8, "mean_absolute_difference_in_changes_between_members_as_percent_of_their_mean_size": 8.4}, "ωB97M-V in C-PCM against ωB97M-V": {"on_each_member's_sign": {"agree": 1, "disagree": 1}, "on_each_pair's_order": {"agree": 1, "disagree": 0}, "mean_difference": -15.4, "mean_absolute_difference_as_percent_of_the_mean_size": 103.0, "mean_absolute_difference_in_changes_between_members_as_percent_of_their_mean_size": 8.4}}}]}